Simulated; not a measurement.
{"formula": "Rb3Sr2BiO6", "space_group": "C2/m", "property": "band gap", "method": {"name": "HSE06, without phonons or spin–orbit coupling, but for the values that name the coupling", "program": "dft", "known_error": "In our tests on 150 semiconductors to which it gave 1 to 4 eV, HSE06 missed the measured gap by 0.3 eV on average, and was up to about 1 eV too narrow in ionic ones."}, "notes": ["The change that spin–orbit coupling makes to the gap is from HSE06 made self-consistent with it.", "Coordinates of k are in the reciprocal axes of the conventional cell."], "structure": {"cell": {"a": 6.271, "b": 10.845, "c": 6.818, "beta": 107.88}, "sites": [["Rb", "2a", 0, 0, 0], ["Rb", "4g", 0, 0.3309, 0], ["Sr", "4h", 0, 0.1665, 0.5], ["Bi", "2d", 0, 0.5, 0.5], ["O", "4i", 0.2743, 0, 0.6864], ["O", "8j", 0.206, 0.3557, 0.6842]], "relaxed_in": "r²SCAN", "starting_structure": "a guess, made by putting other elements into a known structure and scaling its cell"}, "values": {"band_gap_eV": 3.01, "gap_type": "direct", "valence_top_at": "Γ", "conduction_bottom_at": "Γ", "least_direct_gap_eV": 3.01, "band_gap_with_spin_orbit_eV": 3.04, "least_direct_gap_with_spin_orbit_eV": 3.04}, "ground_state": {"method": "r²SCAN", "program": "dft", "energy_above_hull_meV_per_atom": 0, "band_gap_eV": 2.03, "band_gap_with_spin_orbit_eV": 2.06, "magnetic_order": "none"}, "notes_on_the_results": {"notes": ["The valence bands are as high at a point near k = (0.18, 1, 0.27), to within 0.01 eV."]}, "run_times": {"this_property": ["HSE06 single point with band energies, 2 runs (12 atoms): 14 s (3×3×3 k-mesh, bands at 1 k-point) and 24 s (45 k-points, bands at 7 k-points) on 16 vCPUs (Intel Xeon).", "HSE06+SOC single point with band energies (12 atoms, 3×3×3 k-mesh, bands at 1 k-point): 80 s on 16 vCPUs (Intel Xeon).", "Together these used 31 vCPU-minutes."]}}